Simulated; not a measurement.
{"material": "I4/m Nb₅Te₄(110) on Ia-3 Y₂O₃(110)", "family": "metals on semiconductors and insulators", "design": {"substrate": "Y2O3", "film": "Nb5Te4", "fit": 1}, "method": "One abrupt interface between two stoichiometric slabs in vacuum, at 0 K, with the film strained to the substrate. Indices are on the axes of each space group's standard setting. Each crystal was relaxed beforehand in r²SCAN+rVV10 in VASP. The learned potential PET-MAD ranked its faces and endings, and with D3 chose the arrangement, and but for magnetic metals and some other magnets set the film's thinning and inner displacements and each slab's far face, which DFT holds as they are. r²SCAN+rVV10 in our DFT code (PAW, 480 eV, dipole correction) relaxed up to 6 Å on each side of the interface, and the same atoms of each slab alone, for up to three pairs of endings. The values are those of the pair with the highest work of separation less the cost of its two cuts, which is the potential's less what the bare slabs gain in DFT. Band edges are those of the unstrained bulk crystals in HSE06, plus any spin–orbit shift from r²SCAN in VASP, lined up by the atoms' potentials in each slab's middle, and followed to the interface along any field there.", "check_against_measurements": {"summary": "The barriers were compared with published measurements on 249 pairs, whatever face was measured and with a pair's two barriers related by its measured gap, and were 0.45 eV off for electrons and 0.53 for holes (root mean square), with the largest misses on wide gaps. Their differences between two substrates under one metal beat predicting none, though for electrons only narrowly without the gaps of over 5 eV, but those between two metals on one substrate didn't: they were 0.44 eV off against 0.38, though 70% of those measured at 0.2 eV or more had the right sign. The works were compared with those of 62 pairs, mostly from liquid drops on ceramics or glass and then raised by 28% (the median by which the solid metals' calculated surface energies exceed their liquids' measured surface tensions), and were 0.76 J/m² too high on average, most of all on nitrides, SiC and diamond, and their differences were worse than predicting none (1.04 against 0.54 J/m²). The dipole is unchecked. Where two metals' barriers were calculated to differ by 0.65 eV or more, the measured difference was typically a third of that, so a ranking of metals is the calculation's, and may not hold in real contacts. The 25 electron barriers that were calculated at 0.6 eV or less, with 1.5 eV or more for holes, were 0.5 eV too low on average. About a fifth of the library was added after this comparison: most of its magnets, ordered alloys and semimetals, every crystal of over 24 atoms, and those with Pr, Nd or a noble gas. Eleven electron barriers with those metals, seven of them Cr's, were then 0.77 eV off, or 0.43 without Cr on BN, which was 2.2 eV too low. Three more were stopped unfinished.", "properties": {"electron barrier": {"bar": "missed, with an error in a change of substrate of 0.63 eV, against a bar of 0.40 and 1.31 for predicting no change", "least_change_taken_as_resolved": "0.65 eV"}, "hole barrier": {"bar": "missed, with an error in a change of substrate of 0.80 eV, against a bar of 0.40 and 1.71 for predicting no change", "least_change_taken_as_resolved": "0.8 eV"}}, "failed": {"a barrier's change between two metals on one substrate": "an error of 0.44 eV, against a bar of 0.40 and 0.38 for predicting no change", "work of separation": "an error in a change of 1.04 J/m², against a bar of 0.45 and 0.54 for predicting no change"}}, "known_limit": "Against measurements of liquid metals on crystals with a gap, this method's works of separation did worse than predicting no change. They are those of ideal, clean faces, and can be many times the measured ones, above all on diamond, SiC and nitrides.", "warnings": ["Only those faces of Y₂O₃ that have small cells were tried, so it may have one of lower energy.", "Nothing tests how far the two crystals would react in time, or whether this interface could be grown. Other faces, endings or oxygen contents can give very different values."], "substrate": {"formula": "Y2O3", "space_group": "Ia-3", "lattice_lengths_A": [10.585, 10.585, 10.585], "face": "(110)", "cells_in_the_ending": 1, "outer_planes_before_relaxing": "Y₃O₃, YO₃ at 0.4 Å, YO₃ at 1.9 Å, Y₃O₂ at 2.2 Å", "on_the_relaxed_bare_face": "each element's outermost atom lies at a depth of 0.0 Å for O and 0.1 Å for Y", "hse06_gap_eV": 5.68, "r2scan_rvv10_gap_without_spin_orbit_coupling_eV": 4.61, "spin_orbit_coupling_included": true, "bare_ionisation_energy_eV": 5.93, "bare_electron_affinity_eV": 0.25}, "film": {"formula": "Nb5Te4", "space_group": "I4/m", "lattice_lengths_A": [10.336, 10.336, 3.685], "face": "(110)", "cells_in_the_ending": 1, "outer_planes_before_relaxing": "NbTe, Te at 0.9 Å, Nb at 2.0 Å, Nb at 2.5 Å", "on_the_relaxed_bare_face": "each element's outermost atom lies at a depth of 0.0 Å for Te and 0.7 Å for Nb", "note": "The lattice lengths are the unstrained crystal's, and the bare levels the strained film's.", "bare_work_function_eV": 3.89}, "fit": "3 cells of Nb₅Te₄(110) on 1 of Y₂O₃(110), with [1-13] along [1-1-1], in 79.2 Å² and 154 atoms; the film is strained by +2.4% and −4.2% in the plane and +1.2% along its normal", "values": {"electron_barrier_eV": 2.06, "hole_barrier_eV": 3.62, "work_of_separation_J_per_m2": 0.72, "shortest_distance_across_A": 2.05, "interface_dipole_eV": 1.58}, "standard_errors": {"work_of_separation_J_per_m2": 0.02, "electron_barrier_eV": 0.22, "hole_barrier_eV": 0.22, "interface_dipole_eV": 0.13, "shortest_distance_across_A": 0.03}, "definitions": {"electron_barrier_eV": "The substrate's conduction edge less the Fermi level.", "hole_barrier_eV": "The Fermi level less the substrate's valence edge.", "work_of_separation_J_per_m2": "The energy to part the interface into two relaxed slabs, with the film still strained.", "shortest_distance_across_A": "The shortest distance between an atom of the substrate and one of the film.", "interface_dipole_eV": "How far joining raises the film's levels against the substrate's, from where a common vacuum level puts them.", "standard_errors": "Rough allowances for tied endings, a field in a slab, charge in r²SCAN's bands or a semimetal's gap on the k-mesh. They aren't statistical, and leave out the method's own error."}, "search": ["the learned potential PET-MAD, with D3's dispersion, relaxed 64 placings of 2 pairs of endings, and has a work of separation of 1.06 J/m² for this one", "Y₂O₃ ends, before relaxing and in one cell of its face, in Y₃O₃, YO₃ at 0.4 Å, YO₃ at 1.9 Å, Y₃O₂ at 2.2 Å", "Nb₅Te₄ ends, before relaxing and in one cell of its face, in NbTe, Te at 0.9 Å, Nb at 2.0 Å, Nb at 2.5 Å"], "other_endings": ["in the same DFT with Y₂O₃ ending in YO₃, Y₃O₂ at 0.4 Å, O at 0.6 Å, Y₃O₃ at 2.1 Å, which ranks 0.03 J/m² behind: electron barrier 1.62 eV, hole barrier 4.06 eV, dipole +1.85 eV and work of separation 0.69 J/m², with a bare ionisation energy of 6.10 eV for Y₂O₃ and Nb–O nearest across (its joined cell's furthest atom, of Te, moved 0.59 Å)", "another pair of endings ties with the first, in this ranking or in the potential's alone, so its values could have come first"], "bonding": "shortest distance across 2.05 Å (Nb–O, the film's atom first); contacts within 1.17 times their covalent radii and 0.7 Å of both atoms' shortest: Nb–O 1.3 per nm² at 2.05 Å, Te–Y 7.6 per nm² at 2.94–3.52 Å, Nb–Y 1.3 per nm² at 3.50 Å", "structure": {"cell_A": [[9.167, 0.0, 0.0], [-3.056, 8.643, 0.0], [0.0, 0.0, 44.8]], "symbols": "O Y O O Y Y O O Y O Y O O O Y Y O O O Y O Y O O Y Y O O Y O Y O O O Y Y O O O Y O Y O O Y Y O O Y O Y O O O Y Y O O O Y O Y O O Y Y O O Y O Y O O O Y Y O O O Y O Y O O Y Y O O Y O Y O O O Y Y O O O Y Te Nb Te Nb Nb Nb Te Nb Te Te Nb Te Nb Nb Nb Te Nb Te Te Nb Te Nb Nb Nb Te Nb Te Te Nb Te Nb Nb Nb Te Nb Te Te Nb Te Nb Nb Nb Te Nb Te Te Nb Te Nb Nb Nb Te Nb Te", "substrate_atoms": 100, "positions_from_the_learned_potential_A": [[0.86, 4.26, 6.57], [4.31, 0.22, 6.76], [3.83, 2.34, 6.63], [6.65, 5.92, 6.79], [1.54, 2.23, 6.93], [4.61, 6.53, 6.96], [2.45, 6.98, 6.83], [-0.66, 1.96, 7.14], [-1.24, 4.17, 7.11], [2.27, 0.02, 7.17], [1.72, 5.35, 8.28], [5.25, 7.83, 8.51], [5.25, 0.82, 8.57], [4.04, 5.23, 8.55], [4.41, 3.0, 8.67], [-1.72, 7.27, 8.59], [6.6, 3.38, 8.81], [2.09, 3.11, 8.85], [-0.47, 5.4, 8.81], [7.48, 1.26, 8.91], [-0.73, 8.54, 10.22], [4.38, 6.63, 10.34], [2.06, 6.44, 10.3], [-0.46, 2.31, 10.49], [-1.51, 4.33, 10.56], [4.58, 0.0, 10.58], [6.59, 6.34, 10.62], [4.05, 2.21, 10.79], [1.74, 2.03, 10.79], [6.85, 0.08, 10.89], [-1.33, 7.42, 12.18], [6.58, 3.24, 12.26], [4.05, 5.59, 12.27], [-0.47, 5.26, 12.34], [1.73, 5.68, 12.43], [7.84, 1.36, 12.43], [2.06, 3.47, 12.51], [0.86, 7.84, 12.58], [0.86, 0.81, 12.59], [4.38, 3.38, 12.67], [3.92, 8.64, 13.98], [7.44, 4.46, 14.05], [-2.33, 6.71, 14.06], [3.78, 1.84, 14.22], [4.58, 6.48, 14.3], [1.53, 2.16, 14.3], [-0.73, 2.48, 14.38], [2.33, 6.25, 14.53], [1.73, 8.5, 14.54], [5.25, 4.33, 14.62], [7.84, 0.94, 15.92], [2.19, 3.52, 16.0], [-0.86, 5.12, 16.01], [0.99, 0.85, 16.09], [-1.73, 7.28, 16.17], [4.38, 2.96, 16.17], [0.47, 7.7, 16.25], [5.12, 7.38, 16.32], [5.64, 1.08, 16.33], [1.33, 5.54, 16.41], [5.38, 4.23, 17.72], [1.33, 2.3, 17.8], [8.17, 2.12, 17.8], [2.58, 6.62, 17.96], [4.58, 0.0, 18.04], [-1.53, 4.32, 18.04], [3.53, 2.02, 18.12], [-2.06, 6.52, 18.28], [4.78, 6.34, 18.28], [0.73, 4.41, 18.36], [4.79, 3.1, 19.63], [0.48, 7.5, 19.75], [0.98, 1.25, 19.77], [5.63, 0.95, 19.82], [7.82, 1.36, 19.89], [1.75, 5.65, 19.91], [5.08, 7.79, 20.08], [6.99, 3.53, 20.05], [3.98, 5.15, 20.19], [-1.74, 7.71, 20.09], [0.99, 4.24, 21.5], [4.41, 0.11, 21.51], [3.69, 2.39, 21.43], [6.76, 6.22, 21.71], [1.5, 2.1, 21.81], [4.54, 6.51, 21.87], [2.34, 6.77, 21.92], [8.44, 1.9, 22.02], [-1.29, 4.24, 21.98], [-0.83, 8.64, 22.05], [1.72, 5.19, 23.42], [5.57, 8.14, 24.04], [5.34, 0.92, 23.29], [3.97, 5.25, 23.89], [4.45, 3.03, 23.35], [-1.63, 7.27, 23.46], [6.55, 3.42, 23.41], [2.11, 2.94, 23.95], [-0.35, 5.59, 23.54], [7.33, 1.35, 23.8], [1.26, 3.06, 38.23], [6.03, 6.16, 37.52], [6.77, 3.48, 37.56], [-0.45, 2.11, 36.14], [2.47, 2.21, 35.55], [-1.68, 5.13, 35.29], [0.38, 3.68, 33.97], [1.11, 1.0, 33.38], [5.96, 4.05, 33.11], [0.04, 1.73, 30.92], [4.89, 4.77, 30.64], [-1.48, 5.01, 30.16], [0.56, 3.57, 28.82], [3.49, 3.64, 28.43], [6.56, 3.72, 28.02], [-0.62, 2.26, 26.58], [2.16, 2.7, 26.07], [6.81, 5.49, 25.92], [8.39, 0.17, 38.23], [3.99, 3.28, 37.52], [4.73, 0.6, 37.56], [3.62, 7.87, 36.14], [-2.63, 7.97, 35.55], [5.45, 2.25, 35.29], [7.51, 0.8, 33.97], [5.19, 6.77, 33.38], [3.92, 1.17, 33.11], [4.12, 7.49, 30.92], [2.85, 1.89, 30.64], [5.61, 2.09, 30.08], [7.69, 0.62, 28.79], [1.4, 0.8, 28.37], [4.3, 0.7, 28.01], [3.27, 7.98, 26.57], [6.0, 8.16, 26.22], [4.95, 2.58, 26.15], [3.3, 5.94, 38.23], [1.96, 0.4, 37.52], [-0.36, 6.36, 37.56], [1.59, 4.99, 36.14], [4.5, 5.09, 35.55], [0.36, 8.01, 35.29], [2.42, 6.56, 33.97], [3.15, 3.88, 33.38], [-1.17, 6.93, 33.11], [2.08, 4.61, 30.92], [-2.24, 7.65, 30.64], [0.52, 7.84, 30.19], [2.56, 6.41, 28.83], [5.48, 6.47, 28.39], [-0.76, 6.67, 27.97], [1.25, 5.24, 26.63], [4.01, 5.27, 26.1], [-0.34, 8.56, 25.84]], "relaxed_positions_A": [[0.86, 4.26, 6.57], [4.31, 0.22, 6.76], [3.83, 2.34, 6.63], [6.65, 5.92, 6.79], [1.54, 2.23, 6.93], [4.61, 6.53, 6.96], [2.45, 6.98, 6.83], [-0.66, 1.96, 7.14], [-1.24, 4.17, 7.11], [2.27, 0.02, 7.17], [1.72, 5.35, 8.28], [5.25, 7.83, 8.51], [5.25, 0.82, 8.57], [4.04, 5.23, 8.55], [4.41, 3.0, 8.67], [-1.72, 7.27, 8.59], [6.6, 3.38, 8.81], [2.09, 3.11, 8.85], [-0.47, 5.4, 8.81], [7.48, 1.26, 8.91], [-0.73, 8.54, 10.22], [4.38, 6.63, 10.34], [2.06, 6.44, 10.3], [-0.46, 2.31, 10.49], [-1.51, 4.33, 10.56], [4.58, 0.0, 10.58], [6.59, 6.34, 10.62], [4.05, 2.21, 10.79], [1.74, 2.03, 10.79], [6.85, 0.08, 10.89], [-1.33, 7.42, 12.18], [6.58, 3.24, 12.26], [4.05, 5.59, 12.27], [-0.47, 5.26, 12.34], [1.73, 5.68, 12.43], [7.84, 1.36, 12.43], [2.06, 3.47, 12.51], [0.86, 7.84, 12.58], [0.86, 0.81, 12.59], [4.38, 3.38, 12.67], [3.92, 8.64, 13.98], [7.44, 4.46, 14.05], [-2.33, 6.71, 14.06], [3.78, 1.84, 14.22], [4.58, 6.48, 14.3], [1.53, 2.16, 14.3], [-0.73, 2.48, 14.38], [2.33, 6.25, 14.53], [1.73, 8.5, 14.54], [5.25, 4.33, 14.62], [7.84, 0.94, 15.92], [2.19, 3.52, 16.0], [-0.86, 5.12, 16.01], [0.99, 0.85, 16.09], [-1.73, 7.28, 16.17], [4.38, 2.96, 16.17], [0.47, 7.7, 16.25], [5.12, 7.38, 16.32], [5.64, 1.08, 16.33], [1.33, 5.54, 16.41], [5.38, 4.23, 17.72], [1.33, 2.3, 17.8], [8.17, 2.12, 17.8], [2.58, 6.62, 17.96], [4.58, 0.0, 18.04], [-1.53, 4.32, 18.04], [3.53, 2.02, 18.12], [-2.06, 6.52, 18.28], [4.78, 6.34, 18.28], [0.73, 4.41, 18.36], [4.79, 3.12, 19.65], [0.46, 7.52, 19.72], [1.0, 1.27, 19.77], [5.63, 0.95, 19.81], [7.83, 1.37, 19.9], [1.77, 5.66, 19.92], [5.1, 7.81, 20.0], [6.99, 3.54, 20.05], [3.95, 5.15, 20.11], [-1.75, 7.7, 20.11], [1.01, 4.24, 21.52], [4.38, 0.11, 21.5], [3.69, 2.38, 21.44], [6.78, 6.18, 21.67], [1.51, 2.09, 21.81], [4.54, 6.55, 21.92], [2.31, 6.79, 21.86], [8.46, 1.91, 22.01], [-1.28, 4.22, 22.02], [-0.86, 8.63, 22.09], [1.74, 5.24, 23.39], [5.36, 7.94, 23.65], [5.35, 0.89, 23.26], [3.96, 5.14, 23.53], [4.48, 3.03, 23.37], [-1.72, 7.24, 23.47], [6.6, 3.35, 23.47], [2.11, 2.92, 24.04], [-0.35, 5.61, 23.55], [7.34, 1.25, 23.77], [1.3, 2.89, 38.39], [6.07, 6.0, 37.67], [6.81, 3.31, 37.72], [-0.41, 1.94, 36.29], [2.5, 2.04, 35.7], [-1.64, 4.97, 35.44], [0.42, 3.51, 34.12], [1.15, 0.84, 33.53], [6.0, 3.89, 33.26], [0.08, 1.56, 31.07], [4.93, 4.61, 30.8], [-1.44, 4.84, 30.23], [0.64, 3.43, 28.95], [3.54, 3.44, 28.6], [6.59, 3.57, 28.09], [-0.59, 2.14, 26.69], [2.13, 2.68, 26.08], [6.77, 5.38, 25.99], [8.43, 0.01, 38.39], [4.03, 3.12, 37.67], [4.77, 0.43, 37.72], [3.66, 7.7, 36.29], [-2.59, 7.81, 35.7], [5.49, 2.09, 35.44], [7.55, 0.63, 34.12], [5.23, 6.6, 33.53], [3.96, 1.0, 33.26], [4.15, 7.33, 31.07], [2.89, 1.73, 30.8], [5.66, 1.92, 30.14], [7.72, 0.36, 28.81], [1.42, 0.63, 28.54], [4.26, 0.56, 28.09], [3.1, 7.91, 26.43], [5.84, 7.97, 26.49], [4.9, 2.5, 26.23], [3.33, 5.77, 38.39], [1.99, 0.24, 37.67], [-0.32, 6.19, 37.72], [1.63, 4.82, 36.29], [4.54, 4.93, 35.7], [0.4, 7.85, 35.44], [2.46, 6.39, 34.12], [3.19, 3.72, 33.53], [-1.13, 6.77, 33.26], [2.12, 4.44, 31.07], [-2.2, 7.49, 30.8], [0.57, 7.66, 30.26], [2.67, 6.23, 28.82], [5.59, 6.27, 28.61], [-0.76, 6.54, 28.04], [1.16, 5.14, 26.68], [3.99, 5.23, 26.52], [-0.51, 8.51, 25.97]], "largest_force_eV_per_A": 0.064}, "run_times": ["structure search with the learned potential PET-MAD and D3 (154 atoms): 541 s on 16 vCPUs (AMD EPYC).", "r²SCAN+rVV10 potentials and edges of a bulk crystal in our DFT code (40 atoms): 9 s on 16 vCPUs (AMD EPYC).", "HSE06 band edges of a bulk crystal in our DFT code (40 atoms): 12 s on 60 vCPUs (AMD EPYC).", "r²SCAN+rVV10 relaxation of a slab in our DFT code, 5 runs (54 to 154 atoms): 54 to 1,458 s each on 16 vCPUs (AMD EPYC, Intel Xeon).", "r²SCAN+rVV10 single point of a slab in our DFT code, 5 runs (54 to 154 atoms): 60 to 560 s each on 16 vCPUs (AMD EPYC, Intel Xeon)."]}